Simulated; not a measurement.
{"material": "Fm-3m Pd(110) on Fm-3m CrN(100)", "family": "metals on semiconductors and insulators", "design": {"substrate": "CrN", "film": "Pd", "fit": 1}, "method": "One abrupt interface between two stoichiometric slabs in vacuum, at 0 K, with the film strained to the substrate. Indices are on the axes of each space group's standard setting. Each crystal was relaxed beforehand in r²SCAN+rVV10 in VASP. The learned potential PET-MAD ranked its faces and endings, and with D3 chose the arrangement, and but for magnetic metals and some other magnets set the film's thinning and inner displacements and each slab's far face, which DFT holds as they are. r²SCAN+rVV10 in our DFT code (PAW, 480 eV, dipole correction) relaxed up to 6 Å on each side of the interface, and the same atoms of each slab alone, for up to three pairs of endings. The values are those of the pair with the highest work of separation less the cost of its two cuts, which is the potential's less what the bare slabs gain in DFT. Band edges are those of the unstrained bulk crystals in HSE06, plus any spin–orbit shift from r²SCAN in VASP, lined up by the atoms' potentials in each slab's middle, and followed to the interface along any field there.", "check_against_measurements": {"summary": "The barriers were compared with published measurements on 249 pairs, whatever face was measured and with a pair's two barriers related by its measured gap, and were 0.45 eV off for electrons and 0.53 for holes (root mean square), with the largest misses on wide gaps. Their differences between two substrates under one metal beat predicting none, though for electrons only narrowly without the gaps of over 5 eV, but those between two metals on one substrate didn't: they were 0.44 eV off against 0.38, though 70% of those measured at 0.2 eV or more had the right sign. The works were compared with those of 62 pairs, mostly from liquid drops on ceramics or glass and then raised by 28% (the median by which the solid metals' calculated surface energies exceed their liquids' measured surface tensions), and were 0.76 J/m² too high on average, most of all on nitrides, SiC and diamond, and their differences were worse than predicting none (1.04 against 0.54 J/m²). The dipole is unchecked. Where two metals' barriers were calculated to differ by 0.65 eV or more, the measured difference was typically a third of that, so a ranking of metals is the calculation's, and may not hold in real contacts. The 25 electron barriers that were calculated at 0.6 eV or less, with 1.5 eV or more for holes, were 0.5 eV too low on average. About a fifth of the library was added after this comparison: most of its magnets, ordered alloys and semimetals, every crystal of over 24 atoms, and those with Pr, Nd or a noble gas. Eleven electron barriers with those metals, seven of them Cr's, were then 0.77 eV off, or 0.43 without Cr on BN, which was 2.2 eV too low. Three more were stopped unfinished.", "properties": {"electron barrier": {"bar": "missed, with an error in a change of substrate of 0.63 eV, against a bar of 0.40 and 1.31 for predicting no change", "least_change_taken_as_resolved": "0.65 eV"}, "hole barrier": {"bar": "missed, with an error in a change of substrate of 0.80 eV, against a bar of 0.40 and 1.71 for predicting no change", "least_change_taken_as_resolved": "0.8 eV"}}, "failed": {"a barrier's change between two metals on one substrate": "an error of 0.44 eV, against a bar of 0.40 and 0.38 for predicting no change", "work of separation": "an error in a change of 1.04 J/m², against a bar of 0.45 and 0.54 for predicting no change"}}, "known_limit": "Against measurements of liquid metals on crystals with a gap, this method's works of separation did worse than predicting no change. They are those of ideal, clean faces, and can be many times the measured ones, above all on diamond, SiC and nitrides. Our DFT code often warns that a k-mesh, which is shifted off Γ, lacks the crystal's symmetry. For 107 bulk crystals with that warning, the HSE06 gaps were within 0.1 eV of VASP's. Its effect on the slabs is untested.", "warnings": ["Real CrN has another antiferromagnetic order than this one.", "HSE06 can miss a magnet's gap by over 1 eV. It makes those of iron(III)'s and chromium(III)'s oxides too wide, and those of manganese(II)'s compounds too narrow.", "Nothing tests how far the two crystals would react in time, or whether this interface could be grown. Other faces, endings or oxygen contents can give very different values."], "caution": "Some of these results are doubtful; see the notes after them.", "substrate": {"formula": "CrN", "space_group": "Fm-3m", "lattice_lengths_A": [4.15, 4.15, 4.15], "face": "(100)", "cells_in_the_ending": 1, "outer_planes_before_relaxing": "Cr₂N₂, Cr₂N₂ at 2.1 Å", "on_the_relaxed_bare_face": "each element's outermost atom lies at a depth of 0.0 Å for N and 0.1 Å for Cr", "space_group_note": "The group is that without the spins. The cell was relaxed in a magnetic order of lower symmetry.", "hse06_gap_eV": 1.62, "r2scan_rvv10_gap_without_spin_orbit_coupling_eV": 0.29, "spin_orbit_coupling_included": false, "bare_ionisation_energy_eV": 4.91, "bare_electron_affinity_eV": 3.29}, "film": {"formula": "Pd", "space_group": "Fm-3m", "lattice_lengths_A": [3.897, 3.897, 3.897], "face": "(110)", "cells_in_the_ending": 1, "outer_planes_before_relaxing": "Pd, Pd at 1.4 Å, Pd at 2.8 Å", "note": "The lattice lengths are the unstrained crystal's, and the bare levels the strained film's.", "bare_work_function_eV": 4.96}, "fit": "5 cells of Pd(110) on 3 of CrN(100), with [1-11] along [01-3], in 51.6 Å² and 177 atoms; the film is strained by +0.4% and −4.2% in the plane and +2.2% along its normal", "values": {"electron_barrier_eV": 0.44, "hole_barrier_eV": 1.18, "work_of_separation_J_per_m2": 2.41, "shortest_distance_across_A": 2.17, "interface_dipole_eV": 1.24}, "standard_errors": {"electron_barrier_eV": 0.2, "hole_barrier_eV": 0.2, "interface_dipole_eV": 0.2}, "definitions": {"electron_barrier_eV": "The substrate's conduction edge less the Fermi level.", "hole_barrier_eV": "The Fermi level less the substrate's valence edge.", "work_of_separation_J_per_m2": "The energy to part the interface into two relaxed slabs, with the film still strained.", "shortest_distance_across_A": "The shortest distance between an atom of the substrate and one of the film.", "interface_dipole_eV": "How far joining raises the film's levels against the substrate's, from where a common vacuum level puts them.", "standard_errors": "Rough allowances for tied endings, a field in a slab, charge in r²SCAN's bands or a semimetal's gap on the k-mesh. They aren't statistical, and leave out the method's own error."}, "search": ["the learned potential PET-MAD, with D3's dispersion, relaxed 32 placings, and has a work of separation of 2.21 J/m² for this one", "CrN ends, before relaxing and in one cell of its face, in Cr₂N₂, Cr₂N₂ at 2.1 Å", "the potential has no spin, and was given Al in place of Cr", "in the search, magnetic CrN kept its bulk's structure throughout"], "other_endings": [], "bonding": "shortest distance across 2.17 Å (Pd–N, the film's atom first); contacts within 1.17 times their covalent radii and 0.7 Å of both atoms' shortest: Pd–N 7.7 per nm² at 2.17–2.19 Å, Pd–Cr 17.4 per nm² at 2.43–2.83 Å", "magnetism": ["bulk CrN is antiferromagnetic, with 2.8 µB on Cr, which came lowest from 3 collinear starts in VASP's r²SCAN before it was relaxed, by 23 meV for each magnetic atom; longer and non-collinear orders weren't tried, and the real crystal's may differ", "in our DFT code's spheres, which differ from VASP's, its magnetic atoms nearest the interface have 2.2 to 2.4 µB on Cr, against 2.3 µB on Cr at the bare face; inside the slab they have 2.3 to 2.4 µB on Cr", "CrN's cells are counted as magnetic ones, and its slab's moments needn't cancel", "with spins started as in the bulk, the joined cell has −16.5 µB, and its parts 0.0"], "moments_of_the_structures_atoms_bohr_magnetons": [2.42, -0.0, -2.42, 0.0, 2.35, 0.04, -2.35, -0.04, 2.37, -0.0, -2.37, 0.0, 2.36, -0.0, -2.36, 0.0, 2.36, 0.0, -2.36, -0.0, 2.37, 0.0, -2.36, -0.0, 2.37, 0.0, -2.37, 0.0, 2.32, -0.0, -2.36, 0.0, 2.35, -0.0, -2.35, -0.01, 2.33, -0.02, -2.25, 0.02, 2.28, -0.01, -2.15, 0.03, 2.42, -0.0, -2.42, 0.0, 2.35, 0.04, -2.35, -0.04, 2.37, -0.0, -2.37, 0.0, 2.36, -0.0, -2.36, 0.0, 2.36, 0.0, -2.36, -0.0, 2.36, 0.0, -2.37, -0.0, 2.36, -0.0, -2.36, -0.0, 2.36, 0.0, -2.32, 0.0, 2.34, 0.0, -2.35, 0.01, 2.25, -0.01, -2.34, 0.02, 2.35, -0.04, -2.31, -0.02, 2.42, -0.0, -2.42, 0.0, 2.35, 0.04, -2.35, -0.04, 2.37, -0.0, -2.37, 0.0, 2.36, -0.0, -2.36, 0.0, 2.36, 0.0, -2.36, -0.0, 2.37, 0.0, -2.37, -0.0, 2.36, -0.0, -2.37, 0.0, 2.36, 0.0, -2.36, -0.0, 2.35, -0.0, -2.33, 0.0, 2.34, -0.01, -2.35, 0.03, 2.3, -0.04, -2.35, 0.04, -0.42, -0.44, -0.46, -0.44, -0.43, -0.42, -0.36, -0.31, -0.06, -0.42, -0.44, -0.45, -0.44, -0.43, -0.42, -0.39, -0.33, -0.2, -0.42, -0.44, -0.46, -0.43, -0.43, -0.42, -0.37, -0.28, -0.19, -0.41, -0.44, -0.45, -0.43, -0.43, -0.42, -0.39, -0.28, -0.11, -0.42, -0.44, -0.46, -0.44, -0.42, -0.41, -0.37, -0.33, -0.2], "structure": {"cell_A": [[2.985, 5.765, 0.0], [-5.971, 5.765, 0.0], [0.0, 0.0, 48.0]], "symbols": "Cr N Cr N Cr N Cr N Cr N Cr N Cr N Cr N Cr N Cr N Cr N Cr N Cr N Cr N Cr N Cr N Cr N Cr N Cr N Cr N Cr N Cr N Cr N Cr N Cr N Cr N Cr N Cr N Cr N Cr N Cr N Cr N Cr N Cr N Cr N Cr N Cr N Cr N Cr N Cr N Cr N Cr N Cr N Cr N Cr N Cr N Cr N Cr N Cr N Cr N Cr N Cr N Cr N Cr N Cr N Cr N Cr N Cr N Cr N Cr N Cr N Cr N Cr N Cr N Cr N Cr N Pd Pd Pd Pd Pd Pd Pd Pd Pd Pd Pd Pd Pd Pd Pd Pd Pd Pd Pd Pd Pd Pd Pd Pd Pd Pd Pd Pd Pd Pd Pd Pd Pd Pd Pd Pd Pd Pd Pd Pd Pd Pd Pd Pd Pd", "substrate_atoms": 132, "positions_from_the_learned_potential_A": [[-0.0, 7.6, 7.02], [-1.49, 9.05, 7.02], [-2.99, 4.72, 7.02], [-1.49, 6.16, 7.02], [-1.49, 9.15, 9.09], [-2.99, 4.83, 9.09], [-1.49, 6.27, 9.09], [-0.0, 7.71, 9.09], [-2.99, 4.93, 11.16], [-1.49, 6.37, 11.16], [-0.0, 7.81, 11.16], [-1.49, 9.25, 11.16], [-1.49, 6.48, 13.23], [-0.0, 7.92, 13.23], [-1.49, 9.36, 13.23], [-2.99, 5.03, 13.23], [-0.0, 8.02, 15.31], [-1.49, 9.46, 15.31], [-2.99, 5.14, 15.31], [-1.49, 6.58, 15.31], [-1.49, 9.57, 17.38], [-2.99, 5.24, 17.38], [-1.49, 6.68, 17.38], [-0.0, 8.13, 17.38], [-2.99, 5.35, 19.45], [-1.49, 6.79, 19.45], [-0.0, 8.23, 19.45], [-1.49, 9.67, 19.45], [-1.49, 6.89, 21.52], [0.0, 8.34, 21.52], [-1.49, 9.78, 21.52], [-2.99, 5.45, 21.52], [0.0, 8.44, 23.6], [-1.49, 9.88, 23.6], [-2.99, 5.56, 23.6], [-1.49, 7.0, 23.6], [-1.49, 9.99, 25.67], [-2.99, 5.66, 25.67], [-1.49, 7.1, 25.67], [0.0, 8.54, 25.67], [-2.99, 5.77, 27.74], [-1.49, 7.21, 27.74], [-2.99, 8.65, 27.74], [-4.48, 4.32, 27.74], [-2.99, 7.6, 7.02], [1.49, 3.28, 7.02], [-2.99, 10.49, 7.02], [-4.48, 6.16, 7.02], [1.49, 3.38, 9.09], [-2.99, 10.59, 9.09], [-4.48, 6.27, 9.09], [-2.99, 7.71, 9.09], [-2.99, 10.7, 11.16], [-4.48, 6.37, 11.16], [-2.99, 7.81, 11.16], [1.49, 3.49, 11.16], [-4.48, 6.48, 13.23], [-2.99, 7.92, 13.23], [1.49, 3.59, 13.23], [-2.99, 10.8, 13.23], [-2.99, 8.02, 15.31], [1.49, 3.7, 15.31], [-2.99, 10.9, 15.31], [-4.48, 6.58, 15.31], [1.49, 3.8, 17.38], [-2.99, 11.01, 17.38], [-4.48, 6.68, 17.38], [-2.99, 8.13, 17.38], [-2.99, 11.11, 19.45], [-4.48, 6.79, 19.45], [-2.99, 8.23, 19.45], [1.49, 3.91, 19.45], [-4.48, 6.89, 21.52], [-2.99, 8.34, 21.52], [1.49, 4.01, 21.52], [-2.99, 11.22, 21.52], [-2.99, 8.44, 23.6], [1.49, 4.12, 23.6], [-2.99, 11.32, 23.6], [-4.48, 7.0, 23.6], [1.49, 4.22, 25.67], [-2.99, 11.43, 25.67], [-4.48, 7.1, 25.67], [-2.99, 8.54, 25.67], [0.0, 0.0, 27.74], [-4.48, 7.21, 27.74], [0.0, 2.88, 27.74], [1.49, 4.32, 27.74], [-0.0, 1.84, 7.02], [-1.49, 3.28, 7.02], [-0.0, 4.72, 7.02], [1.49, 6.16, 7.02], [-1.49, 3.38, 9.09], [-0.0, 4.83, 9.09], [1.49, 6.27, 9.09], [-0.0, 1.94, 9.09], [-0.0, 4.93, 11.16], [1.49, 6.37, 11.16], [-0.0, 2.05, 11.16], [-1.49, 3.49, 11.16], [1.49, 6.48, 13.23], [-0.0, 2.15, 13.23], [-1.49, 3.59, 13.23], [-0.0, 5.03, 13.23], [-0.0, 2.26, 15.31], [-1.49, 3.7, 15.31], [-0.0, 5.14, 15.31], [1.49, 6.58, 15.31], [-1.49, 3.8, 17.38], [-0.0, 5.24, 17.38], [1.49, 6.68, 17.38], [-0.0, 2.36, 17.38], [-0.0, 5.35, 19.45], [1.49, 6.79, 19.45], [-0.0, 2.47, 19.45], [-1.49, 3.91, 19.45], [1.49, 6.89, 21.52], [-0.0, 2.57, 21.52], [-1.49, 4.01, 21.52], [-0.0, 5.45, 21.52], [-0.0, 2.67, 23.6], [-1.49, 4.12, 23.6], [0.0, 5.56, 23.6], [1.49, 7.0, 23.6], [-1.49, 4.22, 25.67], [0.0, 5.66, 25.67], [1.49, 7.1, 25.67], [-0.0, 2.78, 25.67], [0.0, 5.77, 27.74], [-1.49, 1.44, 27.74], [-2.99, 2.88, 27.74], [-1.49, 4.32, 27.74], [-2.41, 4.61, 40.98], [-4.5, 5.77, 39.67], [-2.41, 4.61, 38.23], [-4.51, 5.76, 36.83], [-2.42, 4.61, 35.46], [-4.51, 5.76, 34.04], [-2.42, 4.64, 32.62], [-4.5, 5.78, 31.15], [-2.26, 4.55, 29.85], [-4.21, 8.07, 40.98], [-0.32, 3.46, 39.67], [-4.21, 8.07, 38.23], [-0.33, 3.46, 36.83], [-4.21, 8.07, 35.46], [-0.32, 3.43, 34.07], [-4.19, 8.04, 32.62], [-0.29, 3.44, 31.34], [-4.29, 8.07, 29.81], [-0.03, 5.76, 40.98], [-2.12, 6.92, 39.67], [-0.03, 5.77, 38.23], [-2.12, 6.92, 36.83], [-0.03, 5.76, 35.46], [-2.13, 6.94, 34.05], [-0.03, 5.77, 32.78], [-2.14, 6.96, 31.22], [-0.01, 5.77, 30.12], [-1.82, 9.22, 40.98], [2.06, 4.61, 39.67], [-1.82, 9.23, 38.23], [2.06, 4.61, 36.83], [-1.82, 9.22, 35.46], [2.07, 4.59, 34.05], [-1.82, 9.26, 32.62], [2.1, 4.58, 31.23], [-1.71, 9.26, 29.82], [-0.62, 1.15, 40.98], [0.27, 8.07, 39.67], [-0.62, 1.16, 38.23], [0.27, 8.07, 36.83], [-0.63, 1.15, 35.46], [0.26, 8.1, 34.07], [-0.61, 1.12, 32.62], [0.26, 8.09, 31.33], [-0.75, 1.21, 29.85]], "relaxed_positions_A": [[0.0, 7.6, 7.02], [-1.49, 9.05, 7.02], [-2.99, 4.72, 7.02], [-1.49, 6.16, 7.02], [-1.49, 9.15, 9.09], [-2.99, 4.83, 9.09], [-1.49, 6.27, 9.09], [0.0, 7.71, 9.09], [-2.99, 4.93, 11.16], [-1.49, 6.37, 11.16], [0.0, 7.81, 11.16], [-1.49, 9.25, 11.16], [-1.49, 6.48, 13.23], [0.0, 7.92, 13.23], [-1.49, 9.36, 13.23], [-2.99, 5.03, 13.23], [0.0, 8.02, 15.31], [-1.49, 9.46, 15.31], [-2.99, 5.14, 15.31], [-1.49, 6.58, 15.31], [-1.49, 9.57, 17.38], [-2.99, 5.24, 17.38], [-1.49, 6.68, 17.38], [0.0, 8.13, 17.38], [-2.99, 5.35, 19.45], [-1.49, 6.79, 19.45], [0.0, 8.23, 19.45], [-1.49, 9.67, 19.45], [-1.49, 6.89, 21.52], [0.0, 8.34, 21.52], [-1.49, 9.78, 21.52], [-2.99, 5.45, 21.52], [0.0, 8.43, 23.59], [-1.49, 9.88, 23.6], [-2.99, 5.56, 23.58], [-1.49, 7.0, 23.55], [-1.49, 9.98, 25.65], [-3.0, 5.65, 25.68], [-1.48, 7.1, 25.64], [0.01, 8.54, 25.69], [-2.98, 5.83, 27.69], [-1.5, 7.21, 27.62], [-2.99, 8.67, 27.61], [-4.5, 4.29, 27.77], [-2.99, 7.6, 7.02], [1.49, 3.28, 7.02], [-2.99, 10.49, 7.02], [-4.48, 6.16, 7.02], [1.49, 3.38, 9.09], [-2.99, 10.59, 9.09], [-4.48, 6.27, 9.09], [-2.99, 7.71, 9.09], [-2.99, 10.7, 11.16], [-4.48, 6.37, 11.16], [-2.99, 7.81, 11.16], [1.49, 3.49, 11.16], [-4.48, 6.48, 13.23], [-2.99, 7.92, 13.23], [1.49, 3.59, 13.23], [-2.99, 10.8, 13.23], [-2.99, 8.02, 15.31], [1.49, 3.7, 15.31], [-2.99, 10.9, 15.31], [-4.48, 6.58, 15.31], [1.49, 3.8, 17.38], [-2.99, 11.01, 17.38], [-4.48, 6.68, 17.38], [-2.99, 8.13, 17.38], [-2.99, 11.11, 19.45], [-4.48, 6.79, 19.45], [-2.99, 8.23, 19.45], [1.49, 3.91, 19.45], [-4.48, 6.89, 21.52], [-2.99, 8.34, 21.52], [1.49, 4.01, 21.52], [-2.99, 11.22, 21.52], [-2.98, 8.44, 23.58], [1.49, 4.12, 23.55], [-2.99, 11.32, 23.59], [-4.48, 7.0, 23.6], [1.49, 4.23, 25.65], [-2.97, 11.43, 25.67], [-4.48, 7.13, 25.65], [-2.99, 8.54, 25.63], [0.0, -0.03, 27.71], [-4.46, 7.22, 27.78], [-0.0, 2.95, 27.71], [1.49, 4.34, 27.62], [0.0, 1.84, 7.02], [-1.49, 3.28, 7.02], [0.0, 4.72, 7.02], [1.49, 6.16, 7.02], [-1.49, 3.38, 9.09], [0.0, 4.83, 9.09], [1.49, 6.27, 9.09], [0.0, 1.94, 9.09], [0.0, 4.93, 11.16], [1.49, 6.37, 11.16], [0.0, 2.05, 11.16], [-1.49, 3.49, 11.16], [1.49, 6.48, 13.23], [0.0, 2.15, 13.23], [-1.49, 3.59, 13.23], [0.0, 5.03, 13.23], [0.0, 2.26, 15.31], [-1.49, 3.7, 15.31], [0.0, 5.14, 15.31], [1.49, 6.58, 15.31], [-1.49, 3.8, 17.38], [0.0, 5.24, 17.38], [1.49, 6.68, 17.38], [0.0, 2.36, 17.38], [0.0, 5.35, 19.45], [1.49, 6.79, 19.45], [0.0, 2.47, 19.45], [-1.49, 3.91, 19.45], [1.49, 6.89, 21.52], [0.0, 2.57, 21.52], [-1.49, 4.01, 21.52], [0.0, 5.45, 21.52], [-0.0, 2.68, 23.59], [-1.5, 4.11, 23.6], [0.0, 5.56, 23.59], [1.5, 7.0, 23.6], [-1.51, 4.23, 25.66], [-0.0, 5.66, 25.64], [1.5, 7.1, 25.67], [-0.01, 2.78, 25.69], [0.0, 5.8, 27.68], [-1.47, 1.43, 27.78], [-3.0, 2.86, 27.73], [-1.52, 4.32, 27.79], [-2.4, 4.63, 41.01], [-4.49, 5.78, 39.69], [-2.4, 4.63, 38.26], [-4.5, 5.78, 36.86], [-2.41, 4.63, 35.48], [-4.5, 5.78, 34.06], [-2.41, 4.66, 32.63], [-4.49, 5.79, 31.21], [-2.26, 4.58, 29.83], [-4.19, 8.09, 41.01], [-0.31, 3.48, 39.69], [-4.19, 8.09, 38.26], [-0.32, 3.48, 36.86], [-4.2, 8.09, 35.48], [-0.31, 3.45, 34.07], [-4.18, 8.06, 32.63], [-0.28, 3.45, 31.32], [-4.24, 8.02, 29.8], [-0.01, 5.78, 41.01], [-2.1, 6.94, 39.69], [-0.01, 5.79, 38.26], [-2.11, 6.94, 36.86], [-0.02, 5.78, 35.48], [-2.12, 6.95, 34.05], [-0.02, 5.78, 32.77], [-2.13, 6.98, 31.2], [-0.01, 5.78, 30.11], [-1.8, 9.24, 41.01], [2.08, 4.63, 39.69], [-1.8, 9.24, 38.26], [2.07, 4.63, 36.86], [-1.81, 9.24, 35.48], [2.08, 4.61, 34.05], [-1.82, 9.27, 32.63], [2.1, 4.59, 31.2], [-1.75, 9.32, 29.8], [-0.61, 1.17, 41.01], [0.29, 8.09, 39.69], [-0.61, 1.17, 38.26], [0.28, 8.09, 36.86], [-0.62, 1.17, 35.48], [0.28, 8.11, 34.07], [-0.61, 1.14, 32.63], [0.25, 8.12, 31.32], [-0.75, 1.24, 29.85]], "largest_force_eV_per_A": 0.048}, "notes_on_the_results": {"warnings": ["Alone, the slab of CrN has states deep in its gap, as a face that isn't fully reconstructed does. Its bare levels, the dipole and the work may therefore be far from a real surface's, and so may the line-up where the crystals hardly bond.", "The Fermi level has reached r²SCAN's own conduction band, whose carriers hold it back, so the barriers are less sure. The edges are read just behind the relaxed atoms.", "The joined cell's moment differs from its parts' by more than an interface usually changes it, so the work includes a change of magnetic state."]}, "run_times": ["structure search with the learned potential PET-MAD and D3 (177 atoms): 158 s on 16 vCPUs (AMD EPYC).", "r²SCAN+rVV10 potentials and edges of a bulk crystal in our DFT code (4 atoms): 5 s on 16 vCPUs (AMD EPYC).", "HSE06 band edges of a bulk crystal in our DFT code (4 atoms): 26 s on 16 vCPUs (Intel Xeon).", "r²SCAN+rVV10 relaxation of a slab in our DFT code, 3 runs (45 to 177 atoms): 65 to 3,662 s each on 16 vCPUs (Intel Xeon).", "r²SCAN+rVV10 single point of a slab in our DFT code, 2 runs (132 to 177 atoms): 202 to 996 s each on 60 vCPUs (AMD EPYC, Intel Xeon).", "r²SCAN+rVV10 single point of a slab in our DFT code (45 atoms): 33 s on 16 vCPUs (Intel Xeon)."]}